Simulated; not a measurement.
{"formula": "SnAs2Po4", "space_group": "R-3m", "property": "Bader charges", "method": {"name": "r²SCAN+rVV10, with Bader's analysis of the density", "program": "our DFT code", "known_error": "In our tests on over 100 crystals, our DFT code's and VASP's mean charges of an element differed by 0.01 e in the median, and by about 0.3 e at most, in perchlorates, where our DFT code's match a calculation with all the electrons."}, "notes": ["Sites are numbered by element in the order of the structure's list, and are given only where an element's atoms differ by 0.05 e or more.", "A Bader charge is not an oxidation state: in a salt it's usually smaller, and in an alloy it also counts how the atoms share the space.", "Our own script averages the atoms' charges, and gives any maximum of the density on a bond between two like atoms of a non-metal or metalloid to those atoms.", "Electrons between the atoms, as in an electride, count as an atom's unless the density has a maximum there.", "The values leave out spin–orbit coupling.", "The remaining notes are on the crystal's structure and ground state.", "Nearly all the compounds of Po from which the hull is built are copies of like elements' compounds, so a missing competing phase is likelier than usual."], "structure": {"cell": {"a": 4.302, "c": 40.552}, "sites": [["As", "6c", 0, 0, 0.4284], ["Sn", "3a", 0, 0, 0], ["Po", "6c", 0, 0, 0.1337], ["Po", "6c", 0, 0, 0.2844]], "relaxed_in": "r²SCAN+rVV10", "starting_structure": "a guess, made by putting other elements into a known structure and scaling its cell"}, "values": {"mean_charges_e": {"Sn": 0.46, "As": -0.05, "Po": -0.09}, "charges_of_unlike_sites_e": {"Po1": 0.05, "Po2": -0.23}, "mean_basin_volumes_Å3": {"As": 23.8, "Sn": 26.7, "Po": 35.6}}, "ground_state": {"method": "r²SCAN+rVV10", "program": "our DFT code", "energy_above_hull_meV_per_atom": 76, "magnetic_order": "none"}, "notes_on_the_results": {"notes": ["The remaining notes are on the crystal's structure and ground state.", "Spin–orbit coupling takes the ground state's density of states at the Fermi level from 0.05 to 0.09 per eV per atom."]}, "run_times": {"this_property": ["Our DFT code, r²SCAN+rVV10 single point with Bader charges (7 atoms, 196 k-points): 26 s on 4 vCPUs (Intel Xeon)."]}}